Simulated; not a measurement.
{"material": "P4/mmm TiAl(001) on I-4 InPS₄(100)", "family": "metals on semiconductors and insulators", "design": {"substrate": "InPS4", "film": "TiAl", "fit": 1}, "method": "One abrupt interface between two stoichiometric slabs in vacuum, at 0 K, with the film strained to the substrate. Indices are on the axes of each space group's standard setting. Each crystal was relaxed beforehand in r²SCAN+rVV10 in VASP. The learned potential PET-MAD ranked its faces and endings, and with D3 chose the arrangement, and but for magnetic metals and some other magnets set the film's thinning and inner displacements and each slab's far face, which DFT holds as they are. r²SCAN+rVV10 in our DFT code (PAW, 480 eV, dipole correction) relaxed up to 6 Å on each side of the interface, and the same atoms of each slab alone, for up to three pairs of endings. The values are those of the pair with the highest work of separation less the cost of its two cuts, which is the potential's less what the bare slabs gain in DFT. Band edges are those of the unstrained bulk crystals in HSE06, plus any spin–orbit shift from r²SCAN in VASP, lined up by the atoms' potentials in each slab's middle, and followed to the interface along any field there.", "check_against_measurements": {"summary": "The barriers were compared with published measurements on 249 pairs, whatever face was measured and with a pair's two barriers related by its measured gap, and were 0.45 eV off for electrons and 0.53 for holes (root mean square), with the largest misses on wide gaps. Their differences between two substrates under one metal beat predicting none, though for electrons only narrowly without the gaps of over 5 eV, but those between two metals on one substrate didn't: they were 0.44 eV off against 0.38, though 70% of those measured at 0.2 eV or more had the right sign. The works were compared with those of 62 pairs, mostly from liquid drops on ceramics or glass and then raised by 28% (the median by which the solid metals' calculated surface energies exceed their liquids' measured surface tensions), and were 0.76 J/m² too high on average, most of all on nitrides, SiC and diamond, and their differences were worse than predicting none (1.04 against 0.54 J/m²). The dipole is unchecked. Where two metals' barriers were calculated to differ by 0.65 eV or more, the measured difference was typically a third of that, so a ranking of metals is the calculation's, and may not hold in real contacts. The 25 electron barriers that were calculated at 0.6 eV or less, with 1.5 eV or more for holes, were 0.5 eV too low on average. About a fifth of the library was added after this comparison: most of its magnets, ordered alloys and semimetals, every crystal of over 24 atoms, and those with Pr, Nd or a noble gas. Eleven electron barriers with those metals, seven of them Cr's, were then 0.77 eV off, or 0.43 without Cr on BN, which was 2.2 eV too low. Three more were stopped unfinished.", "properties": {"electron barrier": {"bar": "missed, with an error in a change of substrate of 0.63 eV, against a bar of 0.40 and 1.31 for predicting no change", "least_change_taken_as_resolved": "0.65 eV"}, "hole barrier": {"bar": "missed, with an error in a change of substrate of 0.80 eV, against a bar of 0.40 and 1.71 for predicting no change", "least_change_taken_as_resolved": "0.8 eV"}}, "failed": {"a barrier's change between two metals on one substrate": "an error of 0.44 eV, against a bar of 0.40 and 0.38 for predicting no change", "work of separation": "an error in a change of 1.04 J/m², against a bar of 0.45 and 0.54 for predicting no change"}}, "known_limit": "Against measurements of liquid metals on crystals with a gap, this method's works of separation did worse than predicting no change. They are those of ideal, clean faces, and can be many times the measured ones, above all on diamond, SiC and nitrides. Our DFT code often warns that a k-mesh, which is shifted off Γ, lacks the crystal's symmetry. For 107 bulk crystals with that warning, the HSE06 gaps were within 0.1 eV of VASP's. Its effect on the slabs is untested.", "warnings": ["Nothing tests how far the two crystals would react in time, or whether this interface could be grown. Other faces, endings or oxygen contents can give very different values."], "caution": "Some of these results are doubtful; see the notes after them.", "substrate": {"formula": "InPS4", "space_group": "I-4", "lattice_lengths_A": [5.637, 5.637, 9.058], "face": "(100)", "cells_in_the_ending": 1, "outer_planes_before_relaxing": "S₂, InP at 1.3 Å, S₂ at 2.6 Å, S₂ at 2.9 Å (the cut goes through a plane of S₃, and leaves it partly filled, with S₂)", "on_the_relaxed_bare_face": "each element's outermost atom lies at a depth of 0.0 Å for S, 1.2 Å for P and 2.0 Å for In", "hse06_gap_eV": 3.47, "r2scan_rvv10_gap_without_spin_orbit_coupling_eV": 2.81, "spin_orbit_coupling_included": true, "bare_ionisation_energy_eV": 7.36, "bare_electron_affinity_eV": 3.89}, "film": {"formula": "TiAl", "space_group": "P4/mmm", "lattice_lengths_A": [2.806, 2.806, 4.061], "face": "(001)", "cells_in_the_ending": 1, "outer_planes_before_relaxing": "Ti, Al at 2.0 Å", "on_the_relaxed_bare_face": "each element's outermost atom lies at a depth of 0.0 Å for Ti and 1.9 Å for Al", "note": "The lattice lengths are the unstrained crystal's, and the bare levels the strained film's.", "bare_work_function_eV": 4.62}, "fit": "13 cells of TiAl(001) on 2 of InPS₄(100), with [130] along [001], in 102.1 Å² and 162 atoms; the film is strained by +4.5% and −4.5% in the plane and −0.2% along its normal", "values": {"electron_barrier_eV": 1.47, "hole_barrier_eV": 2.0, "work_of_separation_J_per_m2": 3.48, "shortest_distance_across_A": 2.35, "interface_dipole_eV": -0.74}, "standard_errors": {}, "definitions": {"electron_barrier_eV": "The substrate's conduction edge less the Fermi level.", "hole_barrier_eV": "The Fermi level less the substrate's valence edge.", "work_of_separation_J_per_m2": "The energy to part the interface into two relaxed slabs, with the film still strained.", "shortest_distance_across_A": "The shortest distance between an atom of the substrate and one of the film.", "interface_dipole_eV": "How far joining raises the film's levels against the substrate's, from where a common vacuum level puts them."}, "search": ["the learned potential PET-MAD, with D3's dispersion, relaxed 32 placings of 2 pairs of endings, and has a work of separation of 3.50 J/m² for this one", "InPS₄ ends, before relaxing and in one cell of its face, in S₂, InP at 1.3 Å, S₂ at 2.6 Å, S₂ at 2.9 Å (the cut goes through a plane of S₃, and leaves it partly filled, with S₂)", "TiAl ends, before relaxing and in one cell of its face, in Ti, Al at 2.0 Å"], "other_endings": [], "bonding": "shortest distance across 2.35 Å (Ti–S, the film's atom first); contacts within 1.17 times their covalent radii and 0.7 Å of both atoms' shortest: Ti–S 18.6 per nm² at 2.35–2.86 Å, Ti–P 4.9 per nm² at 2.39–2.69 Å, Ti–In 2.9 per nm² at 2.90–2.95 Å", "structure": {"cell_A": [[0.0, 9.058, 0.0], [-11.275, 0.0, 0.0], [0.0, 0.0, 44.8]], "symbols": "S S In P S S S S In P S S S S In P S S S S In P S S S S In P S S S S In P S S S S In P S S S S In P S S S S In P S S S S In P S S S S In P S S S S In P S S S S In P S S S S In P S S Al Ti Al Ti Al Ti Al Ti Al Ti Al Ti Al Ti Al Ti Al Ti Al Ti Al Ti Al Ti Al Ti Al Ti Al Ti Al Ti Al Ti Al Ti Al Ti Al Ti Al Ti Al Ti Al Ti Al Ti Al Ti Al Ti Al Ti Al Ti Al Ti Al Ti Al Ti Al Ti Al Ti Al Ti Al Ti Al Ti Al Ti Al Ti Al Ti", "substrate_atoms": 84, "positions_from_the_learned_potential_A": [[-1.84, 7.94, 6.97], [-4.3, 5.67, 7.13], [-6.09, 8.21, 8.97], [-3.05, 6.72, 8.13], [-1.56, 5.72, 9.28], [-3.82, 7.91, 9.68], [-4.57, 3.35, 9.79], [-1.4, 1.2, 10.05], [-2.82, 4.53, 11.13], [-5.65, 2.24, 11.13], [-4.31, 1.14, 12.2], [-1.09, 3.34, 12.48], [-1.73, 7.87, 12.6], [-4.17, 5.71, 12.86], [-5.64, 0.0, 13.95], [-2.82, 6.79, 13.95], [-1.47, 5.71, 15.04], [-3.91, 7.87, 15.3], [-4.55, 3.34, 15.42], [-1.35, 1.18, 15.68], [-2.82, 4.53, 16.77], [-5.64, 2.26, 16.77], [-4.29, 1.18, 17.86], [-1.09, 3.34, 18.12], [-1.73, 7.87, 18.24], [-4.17, 5.71, 18.5], [-5.64, 0.0, 19.59], [-2.82, 6.79, 19.59], [-1.47, 5.71, 20.68], [-3.9, 7.9, 20.93], [-4.71, 3.24, 21.02], [-1.27, 1.43, 21.21], [-2.84, 4.35, 22.2], [-5.68, 2.14, 22.45], [-4.38, 1.1, 23.64], [-1.14, 3.36, 23.78], [-1.56, 7.77, 23.62], [-4.13, 5.65, 23.88], [-4.64, 2.69, 25.55], [-2.53, 6.51, 24.88], [-0.24, 7.09, 26.5], [-3.43, 7.95, 26.35], [-7.48, 7.94, 6.97], [-9.93, 5.67, 7.13], [-0.46, 8.21, 8.97], [-8.69, 6.72, 8.13], [-7.2, 5.72, 9.28], [-9.46, 7.91, 9.68], [-10.21, 3.35, 9.79], [-7.04, 1.2, 10.05], [-8.46, 4.53, 11.13], [-0.01, 2.24, 11.13], [-9.94, 1.14, 12.2], [-6.73, 3.34, 12.48], [-7.37, 7.87, 12.6], [-9.8, 5.71, 12.86], [0.0, 0.0, 13.95], [-8.46, 6.79, 13.95], [-7.11, 5.71, 15.04], [-9.55, 7.87, 15.3], [-10.18, 3.34, 15.42], [-6.99, 1.18, 15.68], [-8.46, 4.53, 16.77], [0.0, 2.26, 16.77], [-9.93, 1.18, 17.86], [-6.73, 3.34, 18.12], [-7.37, 7.87, 18.24], [-9.8, 5.71, 18.5], [0.0, 0.0, 19.59], [-8.46, 6.79, 19.59], [-7.11, 5.71, 20.68], [-9.56, 7.86, 20.95], [-10.05, 3.62, 21.3], [-7.01, 0.99, 21.44], [-8.38, 4.87, 22.7], [-11.18, 2.35, 22.43], [-10.04, 1.09, 23.51], [-6.79, 3.22, 23.83], [-8.96, 6.67, 24.28], [-9.95, 3.34, 26.32], [-0.66, 0.69, 25.16], [-8.83, 6.33, 26.34], [-6.09, 5.64, 26.4], [-7.94, 0.36, 26.37], [-10.75, 0.81, 37.83], [-9.88, 8.13, 35.89], [-10.74, 0.82, 33.86], [-9.89, 8.11, 31.85], [-10.77, 0.75, 29.77], [-9.76, 8.17, 27.74], [-2.07, 1.51, 37.83], [-1.2, 8.83, 35.89], [-2.07, 1.51, 33.86], [-1.2, 8.8, 31.83], [-2.07, 1.5, 29.83], [-1.35, 8.78, 27.79], [-1.21, 4.3, 37.83], [-0.34, 2.56, 35.89], [-1.2, 4.3, 33.86], [-0.34, 2.54, 31.83], [-1.18, 4.33, 29.72], [-0.41, 2.38, 27.75], [-0.34, 7.08, 37.83], [-10.74, 5.34, 35.89], [-0.34, 7.09, 33.86], [-10.76, 5.33, 31.83], [-0.34, 7.04, 29.78], [-10.7, 5.18, 27.71], [-4.67, 2.21, 37.83], [-3.81, 0.47, 35.89], [-4.67, 2.21, 33.86], [-3.79, 0.48, 31.85], [-4.67, 2.25, 29.9], [-3.9, 0.56, 27.97], [-3.81, 4.99, 37.83], [-2.94, 3.25, 35.89], [-3.81, 5.0, 33.86], [-2.91, 3.28, 31.83], [-3.76, 5.04, 29.83], [-2.96, 3.23, 27.91], [-2.94, 7.78, 37.83], [-2.07, 6.04, 35.89], [-2.94, 7.78, 33.86], [-2.05, 6.04, 31.88], [-2.92, 7.75, 29.84], [-2.13, 6.04, 27.54], [-7.28, 2.9, 37.83], [-6.41, 1.16, 35.89], [-7.27, 2.91, 33.86], [-6.42, 1.17, 31.86], [-7.28, 2.96, 29.86], [-6.41, 1.26, 27.96], [-6.41, 5.69, 37.83], [-5.54, 3.95, 35.89], [-6.41, 5.69, 33.86], [-5.54, 3.97, 31.87], [-6.42, 5.7, 29.89], [-5.45, 3.98, 27.93], [-5.54, 8.48, 37.83], [-4.67, 6.74, 35.89], [-5.54, 8.48, 33.86], [-4.66, 6.75, 31.85], [-5.55, 8.5, 29.87], [-4.7, 6.75, 27.95], [-9.88, 3.6, 37.83], [-9.01, 1.86, 35.89], [-9.88, 3.6, 33.86], [-9.03, 1.86, 31.83], [-9.89, 3.61, 29.84], [-9.0, 1.88, 27.92], [-9.01, 6.39, 37.83], [-8.14, 4.65, 35.89], [-9.01, 6.39, 33.86], [-8.16, 4.66, 31.87], [-9.02, 6.37, 29.76], [-8.08, 4.59, 27.75], [-8.14, 0.12, 37.83], [-7.27, 7.43, 35.89], [-8.14, 0.12, 33.86], [-7.29, 7.43, 31.86], [-8.15, 0.1, 29.88], [-7.22, 7.5, 27.81]], "relaxed_positions_A": [[-1.84, 7.94, 6.97], [-4.3, 5.67, 7.13], [-6.09, 8.21, 8.97], [-3.05, 6.72, 8.13], [-1.56, 5.72, 9.28], [-3.82, 7.91, 9.68], [-4.57, 3.35, 9.79], [-1.4, 1.2, 10.05], [-2.82, 4.53, 11.13], [-5.65, 2.24, 11.13], [-4.31, 1.14, 12.2], [-1.09, 3.34, 12.48], [-1.73, 7.87, 12.6], [-4.17, 5.71, 12.86], [-5.64, 0.0, 13.95], [-2.82, 6.79, 13.95], [-1.47, 5.71, 15.04], [-3.91, 7.87, 15.3], [-4.55, 3.34, 15.42], [-1.35, 1.18, 15.68], [-2.82, 4.53, 16.77], [-5.64, 2.26, 16.77], [-4.29, 1.18, 17.86], [-1.09, 3.34, 18.12], [-1.73, 7.87, 18.24], [-4.17, 5.71, 18.5], [-5.64, 0.0, 19.59], [-2.82, 6.79, 19.59], [-1.47, 5.71, 20.68], [-3.9, 7.89, 20.93], [-4.74, 3.28, 20.96], [-1.29, 1.4, 21.21], [-2.82, 4.28, 22.15], [-5.65, 2.17, 22.43], [-4.28, 1.28, 23.63], [-1.1, 3.38, 23.75], [-1.68, 7.73, 23.63], [-4.16, 5.52, 23.86], [-4.44, 3.19, 25.41], [-2.59, 6.48, 24.95], [-0.34, 7.15, 26.45], [-3.84, 7.9, 26.16], [-7.48, 7.94, 6.97], [-9.93, 5.67, 7.13], [-0.46, 8.21, 8.97], [-8.69, 6.72, 8.13], [-7.2, 5.72, 9.28], [-9.46, 7.91, 9.68], [-10.21, 3.35, 9.79], [-7.04, 1.2, 10.05], [-8.46, 4.53, 11.13], [-0.01, 2.24, 11.13], [-9.94, 1.14, 12.2], [-6.73, 3.34, 12.48], [-7.37, 7.87, 12.6], [-9.8, 5.71, 12.86], [0.0, 0.0, 13.95], [-8.46, 6.79, 13.95], [-7.11, 5.71, 15.04], [-9.55, 7.87, 15.3], [-10.18, 3.34, 15.42], [-6.99, 1.18, 15.68], [-8.46, 4.53, 16.77], [0.0, 2.26, 16.77], [-9.93, 1.18, 17.86], [-6.73, 3.34, 18.12], [-7.37, 7.87, 18.24], [-9.8, 5.71, 18.5], [0.0, 0.0, 19.59], [-8.46, 6.79, 19.59], [-7.11, 5.71, 20.68], [-9.57, 7.86, 20.95], [-10.02, 3.53, 21.25], [-6.98, 0.96, 21.47], [-8.41, 4.84, 22.69], [-11.16, 2.31, 22.42], [-10.06, 1.04, 23.53], [-6.81, 3.21, 23.81], [-8.98, 6.67, 24.25], [-9.96, 3.35, 26.3], [-0.75, 0.7, 25.19], [-8.91, 6.34, 26.32], [-6.18, 5.54, 26.38], [-7.92, 0.35, 26.35], [-10.74, 0.81, 37.87], [-9.87, 8.13, 35.93], [-10.74, 0.81, 33.89], [-9.87, 8.12, 31.92], [-10.72, 0.77, 29.82], [-9.77, 8.2, 27.7], [-2.07, 1.51, 37.87], [-1.2, 8.82, 35.93], [-2.06, 1.51, 33.89], [-1.19, 8.81, 31.86], [-2.04, 1.51, 29.85], [-1.2, 8.82, 27.9], [-1.2, 4.29, 37.87], [-0.33, 2.55, 35.93], [-1.2, 4.3, 33.89], [-0.33, 2.55, 31.86], [-1.18, 4.35, 29.77], [-0.39, 2.45, 27.8], [-0.33, 7.08, 37.87], [-10.74, 5.34, 35.93], [-0.33, 7.08, 33.89], [-10.75, 5.34, 31.89], [-0.32, 7.04, 29.81], [-10.74, 5.23, 27.7], [-4.67, 2.2, 37.87], [-3.8, 0.46, 35.93], [-4.67, 2.21, 33.89], [-3.79, 0.46, 31.86], [-4.66, 2.19, 29.89], [-3.75, 0.48, 27.89], [-3.8, 4.99, 37.87], [-2.93, 3.25, 35.93], [-3.8, 4.99, 33.89], [-2.91, 3.27, 31.83], [-3.77, 5.04, 29.86], [-2.96, 3.26, 27.97], [-2.93, 7.78, 37.87], [-2.06, 6.04, 35.93], [-2.93, 7.78, 33.89], [-2.05, 6.04, 31.92], [-2.91, 7.73, 29.83], [-2.16, 6.06, 27.57], [-7.27, 2.9, 37.87], [-6.4, 1.16, 35.93], [-7.27, 2.9, 33.89], [-6.4, 1.16, 31.88], [-7.29, 2.93, 29.87], [-6.37, 1.24, 27.91], [-6.4, 5.69, 37.87], [-5.53, 3.95, 35.93], [-6.4, 5.69, 33.89], [-5.53, 3.95, 31.86], [-6.46, 5.7, 29.89], [-5.49, 3.97, 28.0], [-5.54, 8.48, 37.87], [-4.67, 6.73, 35.93], [-5.53, 8.48, 33.89], [-4.66, 6.75, 31.88], [-5.53, 8.49, 29.84], [-4.75, 6.7, 27.96], [-9.87, 3.6, 37.87], [-9.0, 1.86, 35.93], [-9.87, 3.6, 33.89], [-9.02, 1.86, 31.87], [-9.88, 3.63, 29.85], [-8.99, 1.87, 27.94], [-9.0, 6.39, 37.87], [-8.13, 4.64, 35.93], [-9.0, 6.39, 33.89], [-8.15, 4.66, 31.91], [-9.02, 6.38, 29.78], [-8.15, 4.56, 27.72], [-8.14, 0.11, 37.87], [-7.27, 7.43, 35.93], [-8.14, 0.12, 33.89], [-7.28, 7.43, 31.9], [-8.13, 0.09, 29.87], [-7.26, 7.47, 27.79]], "largest_force_eV_per_A": 0.058}, "notes_on_the_results": {"warnings": ["InPS₄'s bare levels, and so the dipole, are those of its partly filled plane, and may be far from a real surface's. So may the line-up, where the crystals hardly bond.", "The joined cell has rearranged, moving an atom of In in InPS₄ by 3.4 Å, and another search could end elsewhere.", "The crystals have begun to react or mix, and the values include that. These atoms have lost at least half of their shortest bonds to their own crystal, and are bonded to the other: 4 S of InPS₄ (from P to Ti) and 1 P of InPS₄ (from S to Ti)."]}, "run_times": ["structure search with the learned potential PET-MAD and D3 (162 atoms): 464 s on 16 vCPUs (AMD EPYC).", "r²SCAN+rVV10 potentials and edges of a bulk crystal in our DFT code (6 atoms): 9 s on 16 vCPUs (AMD EPYC).", "HSE06 band edges of a bulk crystal in our DFT code (6 atoms): 31 s on 16 vCPUs (Intel Xeon).", "r²SCAN+rVV10 relaxation of a slab in our DFT code, 3 runs (78 to 162 atoms): 60 to 578 s each on 16 vCPUs (AMD EPYC, Intel Xeon).", "r²SCAN+rVV10 single point of a slab in our DFT code, 3 runs (78 to 162 atoms): 75 to 345 s each on 16 vCPUs (AMD EPYC, Intel Xeon)."]}